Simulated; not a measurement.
{"property": "binding of a point defect to a dislocation", "host": "Nb", "host_structure": "bcc", "dislocation": "1/2⟨111⟩ 71° mixed dislocation", "burgers_vector": "1/2⟨111⟩, 2.83 Å long", "line": "⟨111⟩", "glide_plane": "{110}", "defect": "interstitial C", "series": ["Interstitials at the 1/2⟨111⟩ 71° mixed dislocation in Nb, by defect", "Interstitial C at the dislocations of Nb, by dislocation", "Interstitial C at the 1/2⟨111⟩ 71° mixed dislocation in bcc elements, by host"], "definition": "The defect's energy in the perfect crystal less that at its best place found at the core, each over the same cell without it, so that a positive value means attraction. The defect is defined by the atoms added and removed, and may take any shape.", "cell": "A periodic cell of 414 atoms, 8.5 Å long along the line, has two straight dislocations of opposite sign. Each lies 19 Å from the nearest other, and the cell was strained to cancel its mean normal stresses across the line, which leaves shear stresses of up to 0.2 GPa. One dislocation takes the defect.", "method": "Plane-wave PAW DFT in our DFT code, at 0 K, with no vibrations or spin–orbit coupling. Every run has a cutoff of 330 eV (the middle of its fade, and below the program's default for many elements) and Gaussian smearing of 0.25 eV. PBEsol relaxed the structures, at its own lattice. The values in r²SCAN and RPBE are single points on those, scaled to each one's own volume. Each supercell's energy follows our DFT code's search for lower electronic states, magnetic ones included. The reference is a perfect supercell of 216 atoms with the same length along the line. Forces are under 0.02 eV/Å, with the atoms over 11 Å across the line from the defect held, on a 1×1×2 k-mesh that is shifted by a quarter step. Half-shifted meshes of 2×2×7 and 3×3×7 in the two cells, run from the same moments with no new search, change PBEsol's binding by +0.02 eV, which is added to each method's value. They also decide between places within 0.08 eV.", "search": "At the core the learned potential PET-MAD made 88 relaxations, from unlike hollows and other places and from random leaps. DFT relaxed 4 structures: the lowest of those. The perfect crystal was searched likewise, with 1 in DFT.", "known_errors": "This kind of calculation narrowly missed its check against measurements. r²SCAN gave 9 of 13 bindings within a factor of 1.5 (median error 18%), while H in Al, N in Fe, O in Ta and Ag in Al were 36 to 70% too weak. Differences between like cases had 13 of 16 signs right, but a median error of 53%, where 50% was allowed. That covers only the hosts Al, Fe, Ni, Cu, Ag, Ta and W. In a test with embedded-atom potentials, this cell bound a vacancy 14% more strongly in W and 15% more strongly in Fe than a cell over twice as wide. In 5 DFT repeats, a line at least half as long again changed the binding by 0.015 eV (3%) on average. In 11 random cases, a search twice as wide and from another seed changed none by over 0.03 eV (3%). On nine bindings in Al, Cu, Mo and W, eight of them in smaller cells, r²SCAN in VASP differed by 0.012 eV (2%) on average, and by at most 0.035 eV (9%). On 27 in Al, Nb and Ta it differed by 0.029 eV (4%) on average, and most for Fe, whose moments differed too: by 0.12 eV (14%) in Ta, and by 0.23 eV in Nb, where our DFT code found no binding. In 58 tests of r²SCAN, PBEsol and RPBE on small cells, these settings gave forces within 0.5% of those at 600 eV with the default cores.", "binding_energy_eV": {"PBEsol": 0.4, "r²SCAN": 0.35, "RPBE": 0.38}, "agreement": "All find attraction. They span 0.05 eV, or 13% of their mean size.", "by_place": {"about": "PBEsol's binding at each unlike place that it relaxed, on the relaxations' mesh, plus the finer meshes' change of the best place's binding. So the other rows can be 0.1 eV off.", "columns": ["x from the core's middle (Å)", "y", "the clean site's volume (% over the crystal's)", "nearest atoms", "binding (eV)"], "rows": [[-2.6, 0.8, 3.0, "6 Nb at 2.11–2.26 Å", 0.4], [3.0, 1.9, 4.7, "6 Nb at 2.09–2.26 Å", 0.31], [0.0, 0.7, 3.0, "6 Nb at 2.11–2.29 Å", 0.25], [-0.7, 2.9, 6.6, "6 Nb at 2.07–2.30 Å", 0.17]]}, "structures_in_PBEsol": {"about": "Of the main states. Atoms are given in Å from the guest, with z along the line, and at the core y normal to {110}. The crystal's nearest neighbours are 2.83 Å apart. An interstitial's clean site is the six nearest atoms of the clean cell. A Löwdin charge depends on its basis, and suits only a comparison of the two places.", "clean_core": {"atoms_unlike_the_crystal's_by_common_neighbour_analysis_in_2.83_ang_of_line": {"other": 4}}, "at_the_core": {"ang_from_the_core's_middle": 2.7, "side": "on the glide plane", "clean_site's_Voronoi_volume_percent_over_the_crystal's": 3.0, "nearest_atoms": "6 Nb at 2.11–2.26 Å", "host_atoms_that_moved_over_0.3_bonds": 0, "Lowdin_charge_e": -0.66, "moment_added_to_the_cell_muB": 0.0, "atoms": ["C 0.00 0.00 0.00", "Nb 1.30 1.10 1.24", "Nb -1.74 1.23 0.04", "Nb -1.08 -1.38 -1.23", "Nb 1.43 -1.58 -0.25", "Nb 1.04 1.00 -1.72", "Nb -0.93 -1.19 1.69", "Nb 1.46 -1.52 2.62", "Nb -0.20 3.36 -0.78", "Nb -1.82 1.23 -2.82", "Nb -1.79 1.25 2.89", "Nb 1.44 -1.51 -3.08", "Nb -3.49 -1.02 0.88", "Nb 0.07 -3.81 0.76", "Nb -0.21 3.38 2.08", "Nb 3.80 -1.44 0.73", "Nb -3.55 -1.03 -1.98", "Nb 2.65 3.29 0.27", "Nb -0.97 -1.23 -3.95", "Nb 1.15 1.04 3.96"]}, "in_the_perfect_crystal": {"nearest_atoms": "6 Nb at 2.05–2.22 Å", "host_atoms_that_moved_over_0.3_bonds": 0, "Lowdin_charge_e": -0.65, "moment_added_to_the_cell_muB": 0.0, "atoms": ["C 0.00 0.00 0.00", "Nb -0.83 -1.45 -1.19", "Nb 0.83 1.45 1.19", "Nb 0.64 1.12 -1.80", "Nb -0.64 -1.12 1.80", "Nb 1.92 -1.11 0.00", "Nb -1.92 1.11 0.00", "Nb 2.00 -1.18 -2.84", "Nb 2.02 -1.14 2.84", "Nb -2.02 1.14 -2.84", "Nb -2.00 1.18 2.84", "Nb 3.35 1.17 -0.91", "Nb -3.35 -1.17 0.91", "Nb 0.67 -3.49 0.91", "Nb -0.67 3.49 -0.91", "Nb 0.68 1.19 3.87", "Nb -0.68 -1.19 -3.88", "Nb 2.06 3.57 0.02", "Nb -2.06 -3.57 -0.02", "Nb -3.43 -1.19 -1.96", "Nb 3.43 1.19 1.96", "Nb -0.69 3.56 1.96", "Nb 0.69 -3.57 -1.96"]}}, "run_times": ["PBEsol relaxation of the host alone in the dipole's cell, with a search for lower electronic states, in our DFT code (414 atoms): 89 s on one H100.", "a search of a defect's sites and shapes, with the learned potential PET-MAD, 2 runs (216 to 414 atoms): 159 to 370 s each on 16 vCPUs (AMD EPYC, Intel Xeon).", "PBEsol relaxation of the defect in the dipole's cell, with a search for lower electronic states, in our DFT code, 4 runs (415 atoms): 82 to 98 s each on one H100.", "PBEsol single point of the host alone in the dipole's cell, on a finer mesh, in our DFT code (414 atoms): 35 s on one H100.", "PBEsol single point of the defect in the dipole's cell, on a finer mesh, in our DFT code (415 atoms): 30 s on one H100.", "r²SCAN single point of the defect in the dipole's cell, with a search for lower electronic states, in our DFT code (415 atoms): 127 s on one H100.", "r²SCAN single point of the host alone in the dipole's cell, with a search for lower electronic states, in our DFT code (414 atoms): 125 s on one H100.", "RPBE single point of the defect in the dipole's cell, with a search for lower electronic states, in our DFT code (415 atoms): 74 s on one H100.", "RPBE single point of the host alone in the dipole's cell, with a search for lower electronic states, in our DFT code (414 atoms): 71 s on one H100.", "PBEsol relaxation of the host alone in the perfect supercell, with a search for lower electronic states, in our DFT code (216 atoms): 707 s on 16 vCPUs (AMD EPYC).", "PBEsol relaxation of the defect in the perfect supercell, with a search for lower electronic states, in our DFT code (217 atoms): 28 s on one H100.", "PBEsol single point of the host alone in the perfect supercell, on a finer mesh, in our DFT code (216 atoms): 22 s on one H200.", "PBEsol single point of the defect in the perfect supercell, on a finer mesh, in our DFT code (217 atoms): 21 s on one H100.", "r²SCAN single point of the defect in the perfect supercell, with a search for lower electronic states, in our DFT code (217 atoms): 41 s on one H100.", "r²SCAN single point of the host alone in the perfect supercell, with a search for lower electronic states, in our DFT code (216 atoms): 1,597 s on 16 vCPUs (AMD EPYC).", "RPBE single point of the defect in the perfect supercell, with a search for lower electronic states, in our DFT code (217 atoms): 28 s on one H100.", "RPBE single point of the host alone in the perfect supercell, with a search for lower electronic states, in our DFT code (216 atoms): 891 s on 16 vCPUs (AMD EPYC)."]}